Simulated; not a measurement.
{"material": "Fm-3m Co₂FeAl(110) on Pnma Bi₂S₃(100)", "family": "metals on semiconductors and insulators", "design": {"substrate": "Bi2S3", "film": "Co2FeAl", "fit": 1}, "method": "One abrupt interface between two stoichiometric slabs in vacuum, at 0 K, with the film strained to the substrate. Indices are on the axes of each space group's standard setting. Each crystal was relaxed beforehand in r²SCAN+rVV10 in VASP. The learned potential PET-MAD ranked its faces and endings, and with D3 chose the arrangement, and but for magnetic metals and some other magnets set the film's thinning and inner displacements and each slab's far face, which DFT holds as they are. r²SCAN+rVV10 in our DFT code (PAW, 480 eV, dipole correction) relaxed up to 6 Å on each side of the interface, and the same atoms of each slab alone, for up to three pairs of endings. The values are those of the pair with the highest work of separation less the cost of its two cuts, which is the potential's. Band edges are those of the unstrained bulk crystals in HSE06, plus any spin–orbit shift, lined up by the atoms' potentials in each slab's middle, and followed to the interface along any field there. The spin–orbit shifts of Bi₂S₃ are HSE06's own, on that build. They're how far the whole zone's edges move, against the mean potential, when the coupling is turned on.", "check_against_measurements": {"summary": "The barriers were compared with published measurements on 249 pairs, whatever face was measured and with a pair's two barriers related by its measured gap, and were 0.45 eV off for electrons and 0.53 for holes (root mean square), with the largest misses on wide gaps. Their differences between two substrates under one metal beat predicting none, though for electrons only narrowly without the gaps of over 5 eV, but those between two metals on one substrate didn't: they were 0.44 eV off against 0.38, though 70% of those measured at 0.2 eV or more had the right sign. The works were compared with those of 62 pairs, mostly from liquid drops on ceramics or glass and then raised by 28% (the median by which the solid metals' calculated surface energies exceed their liquids' measured surface tensions), and were 0.76 J/m² too high on average, most of all on nitrides, SiC and diamond, and their differences were worse than predicting none (1.04 against 0.54 J/m²). The dipole is unchecked. Where two metals' barriers were calculated to differ by 0.65 eV or more, the measured difference was typically a third of that, so a ranking of metals is the calculation's, and may not hold in real contacts. The 25 electron barriers that were calculated at 0.6 eV or less, with 1.5 eV or more for holes, were 0.5 eV too low on average. About a fifth of the library was added after this comparison: most of its magnets, ordered alloys and semimetals, every crystal of over 24 atoms, and those with Pr, Nd or a noble gas. Eleven electron barriers with those metals, seven of them Cr's, were then 0.77 eV off, or 0.43 without Cr on BN, which was 2.2 eV too low. Three more were stopped unfinished.", "properties": {"electron barrier": {"bar": "missed, with an error in a change of substrate of 0.63 eV, against a bar of 0.40 and 1.31 for predicting no change", "least_change_taken_as_resolved": "0.65 eV"}, "hole barrier": {"bar": "missed, with an error in a change of substrate of 0.80 eV, against a bar of 0.40 and 1.71 for predicting no change", "least_change_taken_as_resolved": "0.8 eV"}}, "failed": {"a barrier's change between two metals on one substrate": "an error of 0.44 eV, against a bar of 0.40 and 0.38 for predicting no change", "work of separation": "an error in a change of 1.04 J/m², against a bar of 0.45 and 0.54 for predicting no change"}}, "known_limit": "Against measurements of liquid metals on crystals with a gap, this method's works of separation did worse than predicting no change. They are those of ideal, clean faces, and can be many times the measured ones, above all on diamond, SiC and nitrides.", "warnings": ["Nothing tests how far the two crystals would react in time, or whether this interface could be grown. Other faces, endings or oxygen contents can give very different values."], "caution": "Some of these results are doubtful; see the notes after them.", "substrate": {"formula": "Bi2S3", "space_group": "Pnma", "lattice_lengths_A": [11.379, 3.986, 11.102], "face": "(100)", "cells_in_the_ending": 1, "outer_planes_before_relaxing": "S, Bi at 0.6 Å, S at 1.0 Å, S at 1.9 Å", "on_the_relaxed_bare_face": "each element's outermost atom lies at a depth of 0.0 Å for S and 0.8 Å for Bi", "hse06_gap_eV": 1.47, "r2scan_rvv10_gap_without_spin_orbit_coupling_eV": 1.64, "spin_orbit_coupling_included": true, "bare_ionisation_energy_eV": 6.13, "bare_electron_affinity_eV": 4.66}, "film": {"formula": "Co2FeAl", "space_group": "Fm-3m", "lattice_lengths_A": [5.644, 5.644, 5.644], "face": "(110)", "cells_in_the_ending": 1, "outer_planes_before_relaxing": "Co₂FeAl, Co₂FeAl at 2.0 Å", "on_the_relaxed_bare_face": "each element's outermost atom lies at a depth of 0.0 Å for Al, 0.1 Å for Co and 0.1 Å for Fe", "note": "The lattice lengths are the unstrained crystal's, and the bare levels the strained film's.", "bare_work_function_eV": 4.84}, "fit": "2 cells of Co₂FeAl(110) on 1 of Bi₂S₃(100), with [1-10] along [010], in 44.3 Å² and 88 atoms; the film is strained by −0.1% and −1.6% in the plane and +1.0% along its normal", "values": {"electron_barrier_eV": null, "hole_barrier_eV": null, "work_of_separation_J_per_m2": 1.64, "shortest_distance_across_A": 2.18, "interface_dipole_eV": null}, "standard_errors": {"electron_barrier_eV": null, "hole_barrier_eV": null, "interface_dipole_eV": null}, "definitions": {"electron_barrier_eV": "The substrate's conduction edge less the Fermi level.", "hole_barrier_eV": "The Fermi level less the substrate's valence edge.", "work_of_separation_J_per_m2": "The energy to part the interface into two relaxed slabs, with the film still strained.", "shortest_distance_across_A": "The shortest distance between an atom of the substrate and one of the film.", "interface_dipole_eV": "How far joining raises the film's levels against the substrate's, from where a common vacuum level puts them.", "standard_errors": "Rough allowances for tied endings, a field in a slab, charge in r²SCAN's bands or a semimetal's gap on the k-mesh. They aren't statistical, and leave out the method's own error."}, "search": ["the learned potential PET-MAD, with D3's dispersion, relaxed 32 placings, and has a work of separation of 1.47 J/m² for this one", "Bi₂S₃ ends, before relaxing and in one cell of its face, in S, Bi at 0.6 Å, S at 1.0 Å, S at 1.9 Å", "Co₂FeAl ends, before relaxing and in one cell of its face, in Co₂FeAl, Co₂FeAl at 2.0 Å", "the potential has no spin, and was given Ni in place of Co and Cr in place of Fe", "in the search, ferromagnetic Co₂FeAl kept its bulk's structure throughout"], "other_endings": [], "bonding": "shortest distance across 2.18 Å (Co–S, the film's atom first); contacts within 1.17 times their covalent radii and 0.7 Å of both atoms' shortest: Co–S 9.0 per nm² at 2.18–2.61 Å, Al–S 2.3 per nm² at 2.32 Å, Fe–S 6.8 per nm² at 2.35–2.53 Å, Co–Bi 4.5 per nm² at 2.48–3.07 Å", "structure": {"cell_A": [[3.986, 0.0, 0.0], [0.0, 11.102, 0.0], [0.0, 0.0, 48.0]], "symbols": "S Bi S S Bi Bi S S Bi S S Bi S S Bi Bi S S Bi S S Bi S S Bi Bi S S Bi S S Bi S S Bi Bi S S Bi S Co Co Fe Al Co Co Fe Al Co Co Fe Al Co Co Fe Al Co Co Fe Al Co Co Fe Al Co Co Fe Al Co Co Fe Al Co Co Fe Al Co Co Fe Al Co Co Fe Al Co Co Fe Al", "substrate_atoms": 40, "positions_from_the_learned_potential_A": [[0.99, 2.11, 6.9], [2.98, 0.49, 7.66], [2.98, 5.05, 7.86], [0.99, 9.66, 8.88], [0.99, 3.84, 9.07], [2.98, 7.55, 9.65], [2.98, 1.47, 10.0], [0.99, 6.19, 10.83], [0.99, 10.81, 11.23], [2.98, 9.01, 11.88], [1.0, 3.41, 12.69], [2.99, 5.19, 13.3], [2.99, 0.63, 13.74], [1.0, 6.98, 14.57], [1.0, 1.94, 14.96], [2.99, 9.17, 15.3], [2.99, 4.12, 15.69], [1.0, 10.47, 16.52], [1.0, 5.91, 16.95], [2.99, 7.69, 17.57], [1.0, 2.14, 18.38], [2.99, 0.36, 18.99], [2.99, 4.92, 19.43], [1.0, 9.67, 20.26], [1.0, 3.62, 20.65], [2.99, 7.49, 20.98], [2.99, 1.43, 21.38], [1.0, 6.18, 22.21], [1.0, 10.74, 22.64], [2.99, 8.96, 23.26], [1.49, 3.54, 24.14], [3.73, 5.51, 24.78], [3.75, 0.41, 25.46], [1.37, 7.27, 25.92], [1.58, 2.13, 26.33], [0.35, 9.39, 27.09], [3.68, 4.01, 27.19], [1.58, 0.75, 29.39], [1.55, 5.57, 28.62], [3.37, 7.62, 29.25], [0.05, 2.15, 41.1], [0.05, 4.92, 41.1], [2.04, 3.54, 41.1], [2.04, 6.31, 41.1], [2.04, 4.92, 39.09], [2.04, 2.15, 39.09], [0.05, 6.31, 39.09], [0.05, 3.54, 39.09], [0.05, 2.15, 37.07], [0.05, 4.92, 37.07], [2.04, 3.54, 37.07], [2.04, 6.31, 37.07], [2.04, 4.92, 35.06], [2.04, 2.15, 35.06], [0.05, 6.31, 35.06], [0.05, 3.54, 35.06], [0.05, 2.15, 33.04], [0.05, 4.92, 33.04], [2.04, 3.54, 33.04], [2.04, 6.31, 33.04], [2.04, 4.92, 31.03], [2.04, 2.15, 31.03], [0.05, 6.31, 31.03], [0.05, 3.54, 31.03], [0.05, 7.7, 41.1], [0.05, 10.48, 41.1], [2.04, 9.09, 41.1], [2.04, 0.76, 41.1], [2.04, 10.48, 39.09], [2.04, 7.7, 39.09], [0.05, 0.76, 39.09], [0.05, 9.09, 39.09], [0.05, 7.7, 37.07], [0.05, 10.48, 37.07], [2.04, 9.09, 37.07], [2.04, 0.76, 37.07], [2.04, 10.48, 35.06], [2.04, 7.7, 35.06], [0.05, 0.76, 35.06], [0.05, 9.09, 35.06], [0.05, 7.7, 33.04], [0.05, 10.48, 33.04], [2.04, 9.09, 33.04], [2.04, 0.76, 33.04], [2.04, 10.48, 31.03], [2.04, 7.7, 31.03], [0.05, 0.76, 31.03], [0.05, 9.09, 31.03]], "relaxed_positions_A": [[0.99, 2.11, 6.9], [2.98, 0.49, 7.66], [2.98, 5.05, 7.86], [0.99, 9.66, 8.88], [0.99, 3.84, 9.07], [2.98, 7.55, 9.65], [2.98, 1.47, 10.0], [0.99, 6.19, 10.83], [0.99, 10.81, 11.23], [2.98, 9.01, 11.88], [1.0, 3.41, 12.69], [2.99, 5.19, 13.3], [2.99, 0.63, 13.74], [1.0, 6.98, 14.57], [1.0, 1.94, 14.96], [2.99, 9.17, 15.3], [2.99, 4.12, 15.69], [1.0, 10.47, 16.52], [1.0, 5.91, 16.95], [2.99, 7.69, 17.57], [1.0, 2.14, 18.38], [2.99, 0.36, 18.99], [2.99, 4.92, 19.43], [1.0, 9.67, 20.26], [1.0, 3.62, 20.65], [2.99, 7.49, 20.98], [2.99, 1.43, 21.38], [1.0, 6.18, 22.21], [1.0, 10.74, 22.64], [2.99, 8.96, 23.26], [1.59, 3.56, 24.2], [3.83, 5.51, 24.88], [3.84, 0.43, 25.43], [1.49, 7.28, 25.96], [1.71, 2.12, 26.38], [0.5, 9.42, 27.1], [3.81, 4.03, 27.24], [1.83, 0.72, 29.43], [1.82, 5.49, 28.8], [3.79, 7.68, 29.35], [-0.14, 2.12, 41.15], [-0.14, 4.9, 41.15], [1.85, 3.51, 41.15], [1.85, 6.28, 41.15], [1.85, 4.9, 39.13], [1.85, 2.12, 39.13], [-0.14, 6.28, 39.13], [-0.14, 3.51, 39.13], [-0.14, 2.12, 37.12], [-0.14, 4.9, 37.12], [1.85, 3.51, 37.12], [1.85, 6.28, 37.12], [1.84, 4.9, 35.11], [1.84, 2.11, 35.12], [-0.15, 6.29, 35.11], [-0.15, 3.5, 35.12], [-0.15, 2.12, 33.08], [-0.15, 4.88, 33.11], [1.84, 3.48, 33.14], [1.84, 6.31, 33.1], [1.84, 4.84, 31.19], [1.84, 2.14, 31.11], [-0.15, 6.18, 31.16], [-0.15, 3.51, 31.03], [-0.14, 7.67, 41.15], [-0.14, 10.45, 41.15], [1.85, 9.06, 41.15], [1.85, 0.73, 41.15], [1.85, 10.45, 39.13], [1.85, 7.67, 39.13], [-0.14, 0.73, 39.13], [-0.14, 9.06, 39.13], [-0.14, 7.67, 37.12], [-0.14, 10.45, 37.12], [1.85, 9.06, 37.12], [1.85, 0.73, 37.12], [1.84, 10.44, 35.1], [1.84, 7.68, 35.1], [-0.15, 0.74, 35.11], [-0.15, 9.06, 35.1], [-0.15, 7.68, 33.06], [-0.15, 10.49, 33.11], [1.84, 9.06, 33.07], [1.84, 0.75, 33.11], [1.84, 10.5, 31.15], [1.85, 7.66, 30.98], [-0.15, 0.77, 30.96], [-0.15, 9.18, 31.13]], "largest_force_eV_per_A": 0.033}, "notes_on_the_results": {"warnings": ["The joined cell has rearranged, moving an atom of S in Bi₂S₃ by 2.2 Å, and another search could end elsewhere.", "The crystals have begun to react or mix, and the values include that. These atoms have lost at least half of their shortest bonds to their own crystal, and are bonded to the other: 1 S of Bi₂S₃ (from Bi to Co).", "The comparison with measurements had no search of the whole zone, and took every spin–orbit shift from r²SCAN, so it doesn't test how the edges of Bi₂S₃ are found here."], "why_null": "Values of electron_barrier_eV, hole_barrier_eV and interface_dipole_eV that aren't known to be sound are left out."}, "run_times": ["structure search with the learned potential PET-MAD and D3 (88 atoms): 205 s on 16 vCPUs (Intel Xeon).", "r²SCAN+rVV10 potentials and edges of a bulk crystal in our DFT code (20 atoms): 10 s on 16 vCPUs (Intel Xeon).", "HSE06 band edges of a bulk crystal in our DFT code (20 atoms): 10 s on 60 vCPUs (AMD EPYC).", "r²SCAN+rVV10 relaxation of a slab in our DFT code, 3 runs (40 to 88 atoms): 30 to 1,078 s each on 16 vCPUs (AMD EPYC).", "r²SCAN+rVV10 single point of a slab in our DFT code (88 atoms): 282 s on 60 vCPUs (AMD EPYC).", "r²SCAN+rVV10 single point of a slab in our DFT code, 2 runs (40 to 48 atoms): 41 to 45 s each on 16 vCPUs (AMD EPYC).", "HSE06 band edges of Bi₂S₃, at listed points and over the zone, in our DFT code (20 atoms): 26 s on 16 vCPUs (AMD EPYC).", "HSE06 band edges of Bi₂S₃ over the zone, without and with spin–orbit coupling, each started from r²SCAN, in our DFT code (20 atoms): 191 s on 16 vCPUs (Intel Xeon)."]}